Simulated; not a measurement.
{"formula": "SrPo(BO3)2", "space_group": "R-3", "property": "band gap", "method": {"name": "HSE06, without phonons or spin–orbit coupling, but for the values that name the coupling", "program": "dft", "known_error": "We have no test against measurement on compounds of Po or At, and in our tests on 56 of Tl, Pb or Bi, HSE06 without spin–orbit coupling missed the measured gap by 0.5 eV on average, and was usually too wide."}, "notes": ["HSE06's band edges were sought on its k-mesh, at points where the ground state's bands lie at or near their edges, and where its own levels pointed to a narrower gap. So a place that symmetry doesn't fix is usually taken from those bands, and is only rough.", "The change that spin–orbit coupling makes to the gap is from HSE06 made self-consistent with it.", "In our tests on 16 gaps under 4 eV, HSE06 with the coupling was 0.2 eV narrower than measured on average, and it can be 1 eV narrower in an ionic crystal.", "Coordinates of k are in the reciprocal axes of the conventional cell.", "The remaining notes are on the crystal's structure and ground state.", "Nearly all the compounds of Po from which the hull is built are copies of like elements' compounds, so a missing competing phase is likelier than usual."], "structure": {"cell": {"a": 5.104, "c": 17.546}, "sites": [["Sr", "3a", 0, 0, 0], ["B", "6c", 0, 0, 0.2411], ["Po", "3b", 0, 0, 0.5], ["O", "18f", 0.0246, 0.2815, 0.2429]], "relaxed_in": "r²SCAN", "starting_structure": "a guess, made by putting other elements into another crystal's structure, with its cell estimated from like compounds, by learned potentials and a fit to DFT's volumes"}, "values": {"band_gap_eV": 4.87, "gap_type": "indirect, but nearly direct", "valence_top_at": "near k = (0.35, −0.07, 0.33)", "conduction_bottom_at": "zone-boundary point k = (0.5, 0, 0.5)", "least_direct_gap_eV": 4.9, "least_direct_gap_at": "zone-boundary point k = (0.5, 0, 0.5)", "band_gap_with_spin_orbit_eV": 3.85, "least_direct_gap_with_spin_orbit_eV": 3.87}, "ground_state": {"method": "r²SCAN", "program": "dft", "energy_above_hull_meV_per_atom": 20, "band_gap_eV": 4.07, "band_gap_with_spin_orbit_eV": 3.09, "magnetic_order": "none"}, "notes_on_the_results": {"notes": ["At their nearest, the two edges' k-points lie 0.28 Å⁻¹ apart."]}, "run_times": {"this_property": ["HSE06 single point with band energies, 2 runs (10 atoms): 14 s (32 k-points, bands at 2 k-points) and 16 s (50 k-points, bands at 3 k-points) on 16 vCPUs (Intel Xeon).", "HSE06+SOC single point with band energies (10 atoms, 32 k-points, bands at 2 k-points): 75 s on 16 vCPUs (Intel Xeon).", "Together these used 28 vCPU-minutes."]}}